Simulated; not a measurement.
{"series": "Adsorption of ammonia and the methylamines on bare Cu₂O(111)", "what_changes": "the number of methyl groups", "about": "These values are gathered from the members' own records, and the series may have further members that aren't given here. A pair of members is compared in the methods that have both. The methods disagree on it if two put it in opposite orders, each by more than any stated margin, and it's otherwise too close to tell if one is within that margin. Signs are counted likewise. A percentage is null where the mean size is within the margin. Agreement between methods doesn't show that they're right.", "quantities": [{"quantity": "adsorption energy, in eV", "methods_and_checks": ["Plane-wave PAW DFT, with one adsorbate in a periodic slab's cell. A learned potential proposed the poses, r²SCAN+rVV10 relaxed the best, and the other functionals took its lowest structure, which they relaxed again on metals and left as it was elsewhere, so another form may be lower in them. Each value is for the lowest structure found in which the adsorbate stays whole, counted from the clean slab and the free adsorbate, and is negative for binding. A member that reacted in every start, or in effect in its lowest structure, is missing. Reactions weren't searched for and no barrier was calculated, so a member with no remark on a lower product may be only metastable too. Members can also differ in their cell, as each one's coverage shows, and unlike surfaces in their slab's thickness and in how fully they're ended."], "members": [{"member": "NH3", "note": "0.8 per nm²; N bonded to the surface's Cu at 1.91 Å; counted from another form of the clean slab, 0.11 eV below its first in r²SCAN+rVV10", "r²SCAN+rVV10": -1.61, "rev-vdW-DF2": -1.51, "RPBE-D3": -1.57, "HSE06-D3": -1.69, "ωB97M-V": -1.79}, {"member": "HNMe2", "note": "0.8 per nm²; N bonded to the surface's Cu at 1.93 Å; counted from another form of the clean slab, 0.11 eV below its first in r²SCAN+rVV10", "r²SCAN+rVV10": -1.88, "rev-vdW-DF2": -1.7, "RPBE-D3": -1.88, "HSE06-D3": -1.94, "ωB97M-V": -2.02}, {"member": "NMe3", "note": "0.8 per nm²; N bonded to the surface's Cu at 1.95 Å; counted from another form of the clean slab, 0.11 eV below its first in r²SCAN+rVV10", "r²SCAN+rVV10": -1.86, "rev-vdW-DF2": -1.65, "RPBE-D3": -1.91, "HSE06-D3": -1.91, "ωB97M-V": -2.0}], "agreement": {"margin": 0.05, "all methods": {"on_each_member's_sign": {"agree": 3, "disagree": 0}, "on_each_pair's_order": {"agree": 2, "disagree": 0, "too_close_to_tell": 1}}, "rev-vdW-DF2 against r²SCAN+rVV10": {"on_each_member's_sign": {"agree": 3, "disagree": 0}, "on_each_pair's_order": {"agree": 2, "disagree": 0, "too_close_to_tell": 1}, "mean_difference": 0.163, "mean_absolute_difference_as_percent_of_the_mean_size": 9.2, "mean_absolute_difference_in_changes_between_members_as_percent_of_their_mean_size": 40.7}, "RPBE-D3 against r²SCAN+rVV10": {"on_each_member's_sign": {"agree": 3, "disagree": 0}, "on_each_pair's_order": {"agree": 2, "disagree": 0, "too_close_to_tell": 1}, "mean_difference": -0.00333, "mean_absolute_difference_as_percent_of_the_mean_size": 1.7, "mean_absolute_difference_in_changes_between_members_as_percent_of_their_mean_size": 33.3}, "HSE06-D3 against r²SCAN+rVV10": {"on_each_member's_sign": {"agree": 3, "disagree": 0}, "on_each_pair's_order": {"agree": 2, "disagree": 0, "too_close_to_tell": 1}, "mean_difference": -0.0633, "mean_absolute_difference_as_percent_of_the_mean_size": 3.6, "mean_absolute_difference_in_changes_between_members_as_percent_of_their_mean_size": 11.1}, "ωB97M-V against r²SCAN+rVV10": {"on_each_member's_sign": {"agree": 3, "disagree": 0}, "on_each_pair's_order": {"agree": 2, "disagree": 0, "too_close_to_tell": 1}, "mean_difference": -0.153, "mean_absolute_difference_as_percent_of_the_mean_size": 8.6, "mean_absolute_difference_in_changes_between_members_as_percent_of_their_mean_size": 14.8}}}]}